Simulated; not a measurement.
{"reaction": "RuH2(PF3)4 + OH → RuH(PF3)4 + H2O", "what": "Abstraction in the gas: OH takes H from Ru.", "about": "One reaction of two uncharged molecules in the gas. The first is a precursor for atomic layer or chemical vapour deposition, a fragment of one or the product of its earlier exchanges, and the other a co-reactant, etchant, by-product or radical that it may meet. Such reactions run where doses overlap, and are only analogues of those on a surface. The reaction was listed by rule, so the same pair may react faster in another way, and its molecules may never have been made. Each is taken as a monomer, though some, such as BH3 and many of Al's, dimerise. Formulas show which atoms are joined, and no multiple bonds.", "method": {"program": "PySCF 2.15.1, in Gaussian basis sets with density fitting. Elements beyond Kr have scalar-relativistic core potentials, and lighter ones no relativity.", "search": "The learned potential OrbMol-v2 searched each molecule's shapes, conformers and spins. It sought the path from random guesses with the bonds half made, and by drawing the free molecules together, and followed each saddle down on both sides. Isomers of one complex are taken to interconvert freely.", "structures": "The lowest few forms of each molecule and the lowest path's saddles were relaxed in ωB97X-D3(BJ), in def2-TZVP with def2-SVP on C and H. So were that path's intermediates, and the reactants' complex and the deepest one where the potential binds them by over 34 kJ/mol, in one whole spin. That functional also gave the harmonic vibrations (by finite differences), the dipoles, the Mayer bond orders and the Hirshfeld charges, whose free atoms are spherical, spin-restricted Hartree–Fock ones.", "energies": "Single points on those structures in def2-TZVPD, with no counterpoise correction. ωB97M-V is the main method, and each molecule has the spin that is lowest in it. Open shells are unrestricted, and so is a singlet saddle, pair's complex or molecule with a partly filled d shell, where ωB97X-D3(BJ) finds that lower. Those states were tested for stability only in that functional, from which the others start. The d⁰ molecules of Cr, Ru and Os were tested too, unless a doubt says otherwise, but are taken as open shells only where all four functionals prefer that by 8 kJ/mol or more, since exact exchange favours it. Other singlet molecules are restricted and untested. r²SCAN has no exact exchange, and usually puts barriers too low. Spin–orbit coupling is left out, but for the levels of free O, OH and halogen atoms, which are from separate first-order PBE0 runs in our DFT code.", "thermal_terms": "Ideal gases at 1 bar, of rigid rotors with unscaled harmonic vibrations, each in one conformer. The entropy of modes under about 100 cm⁻¹ is damped by Grimme's formula. All the methods share these terms.", "rates": "Transition-state theory from the free reactants over each saddle, with Eckart's tunnelling. That is in series with their meeting, as hard spheres 5 Å across, and with the products' parting, by detailed balance with such a meeting (or for a single product, with its falling apart at kT/h). They're forward rates, in the limit of high pressure, with any complex in a steady state. An error of 10 kJ/mol changes one eightfold at 300 °C. The shared entropies' error can be tenfold too, and isn't in the spread."}, "known_errors": ["Against measurements on small molecules, ωB97M-V missed three of our five marks. Its reaction enthalpies are off by 7 kJ/mol on average (8%) in 27 cases with no transition metal, which passed, and by 20 (24%) in 14 with one, which missed. Its 16 rates of abstraction are off threefold on average, which passed. Its 12 other rates are off twentyfold, and their changes between like cases by 106%, which missed. The worst are its only two of transition metals: Ti(NMe2)4 with NH3 is ten million times too slow, for no known reason, and Fe(CO)4 with H2, which changes spin, 20,000 times too fast. Its 20 activation energies are off by 7 kJ/mol (42%), which missed. In that order CCSD(T), which lacks that Ti case, is off by 6%, 16%, elevenfold, eightfold and 21%. Four more cases have no calculated rate. Nearly all the rates are of silanes and germanes, and none is of Mo, W, Ru, Rh or Ir, nor of an exchange between centres, a silylation, an addition to an oxo or a transfer of O.", "In 47 random cases with a rate, most of them small, a separate search from other random starts gave one over ten times higher in 1 (2%), by 300,000 times, and over ten times lower in 2.", "DFT refines only the potential's lowest saddle for a stage, unless that fails. "], "molecules": {"RuH2(PF3)4": {"spin": "singlet", "reacting_bonds": ["Ru–H 1.63 Å, order 0.80"], "charges_e": ["Ru -0.03"], "dipole_D": 0.09, "symmetry_number": 2}, "OH": {"spin": "doublet", "dipole_D": 1.75, "symmetry_number": 1}, "RuH(PF3)4": {"spin": "doublet", "charges_e": ["Ru -0.03"], "dipole_D": 0.43, "symmetry_number": 1}, "H2O": {"spin": "singlet", "reacting_bonds": ["O–H 0.96 Å, order 1.00"], "dipole_D": 2.05, "symmetry_number": 2}}, "reaction_enthalpy_at_298_K_kJ_mol": {"ωB97M-V": -164.4, "PW6B95-D3(BJ)": -175.2, "PBE0-D3(BJ)": -171.6, "r²SCAN-D4": -165.3, "range": "10.8 kJ/mol, 6% of their mean size", "signs": "agree"}, "of_which_zero_point_kJ_mol": 11.1, "reaction_entropy_at_298_K_J_mol_K": 9.7, "ωB97M-V_reaction_free_energy_at_1_bar_kJ_mol": {"100 °C": -167.9, "200 °C": -168.7, "300 °C": -169.4, "400 °C": -170.0}, "paths": [{"whole_spin": "doublet", "tries": 76, "path": "The lowest found. A lower one may exist.", "stages": [{"no_barrier": "On the potential the free reactants can fall together into the products' complex with no barrier. ωB97X-D3(BJ) single points at 18 places on that approach, from +0 to -203 kJ/mol over those molecules in their lowest spins, show none over 4 kJ/mol, though one between two of them wouldn't show, and that functional and basis tend to bind more than ωB97M-V does."}], "lowest_complexes_found": [{"what": "the products' complex", "enthalpy_over_the_free_reactants_at_298_K_kJ_mol": {"ωB97M-V": -184.3, "PW6B95-D3(BJ)": -196.3, "PBE0-D3(BJ)": -185.1, "r²SCAN-D4": -183.3, "range": "13.0 kJ/mol, 7% of their mean size", "signs": "agree"}, "entropy_at_298_K_J_mol_K": -105.9, "parting": ["Ru–H 4.36 Å, order 0.00"], "forming": ["O–H 0.96 Å, order 0.99"], "charge_on_the_first_reactants_atoms_e": 0.11, "spin_on_them": 1.0}]}], "rates": {"no_saddle": "The methods enter only by the reaction's free energy, so their agreement says nothing of the rate's error.", "°C": [100, 200, 300, 400], "log10_rate_constant_cm3_per_molecule_and_s": {"hard spheres": [-9.3, -9.2, -9.2, -9.1]}, "ωB97M-V_log10_chance_per_collision": [0.0, 0.0, 0.0, 0.0], "ωB97M-V_limited_at_300_°C_by": "the reactants' meeting, so this is only a ceiling, and the need to line up can make the real rate far lower"}, "run_times": ["search over shapes, conformers and spins, with the learned potential OrbMol-v2, 4 runs (2 to 19 atoms): 9 to 60 s each on 4 vCPUs (Intel Xeon).", "ωB97X-D3(BJ) relaxations and vibrations, and single points in four functionals, in PySCF, 2 runs (18 to 19 atoms): 6,069 to 13,143 s each on 32 vCPUs (AMD EPYC).", "ωB97X-D3(BJ) relaxations and vibrations, and single points in four functionals, in PySCF, 2 runs (2 to 3 atoms): 7 to 18 s each on 4 vCPUs (AMD EPYC).", "search for a reaction's path, with the learned potential OrbMol-v2 (21 atoms): 628 s on 16 vCPUs (AMD EPYC).", "ωB97X-D3(BJ) single points along a path, in PySCF (21 atoms): 7,331 s on 32 vCPUs (Intel Xeon).", "ωB97X-D3(BJ) relaxation of a complex, its vibrations, and single points in four functionals, in PySCF (21 atoms): 12,401 s on 32 vCPUs (Intel Xeon)."]}